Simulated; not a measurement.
{"title": "Diffusion of Nb through Mo₂C, as an interstitial", "series": ["Guests in Mo₂C, between the sites", "Nb in conducting carbides, between the sites"], "method": "Plane-wave PAW DFT in our DFT code, in a neutral periodic cell of the ideal crystal, of fixed size, at 0 K, with no zero-point energy or spin–orbit coupling. The learned potential PET-OMat-S 1.0 proposed starting structures, and gives none of the values. r²SCAN relaxed them with quicker settings: a 2×2×2 k-mesh, a smearing of 0.2 eV, coarser grids, larger cores for a host's late metals, and plane waves that fade out around 390 eV. r²SCAN's energies are single points at those structures, on a 6×6×5 mesh (interpolated from a coarser one) with that cutoff at 450 eV and a search for lower electronic and magnetic states, and are extrapolated from a smearing of 0.1 eV to none. PBEsol, RPBE and optB86b-vdW gave single points on the coarse mesh, with spin only where r²SCAN has moments and with those structures stretched to each one's own lattice, and take r²SCAN's correction for the mesh.", "search": "The potential found 25 forms and tried 93 paths between them. r²SCAN then made 23 relaxations, screened the saddles that could matter by single points, and made 16 climbing-image elastic bands, from bent starts. No saddle's vibrations were calculated. The search lets the guest push out a host atom that stays near, but adds no other defect to the ideal crystal. This is diffusion through the perfect lattice, while in a real film grain boundaries are often much faster.", "definitions": "The migration barrier is the highest saddle of the lowest path found on which the guest can travel without end, over the defect's lowest form. The highest saddle over the guest's own element is the solution energy plus the barrier. The guest comes from body-centred cubic Nb. The host's formation energy takes its carbon from diamond. A relaxation volume is by how much the defect would swell the crystal at a fixed shape (which the bulk modulus also assumes), and directions are on the conventional cell's three axes.", "known_errors": "Interstitials' barriers in compounds haven't been checked against measurements. In tests, a final mesh 1.6 times as dense moved 9 barriers by 0.01 eV on average (0.4% of their size, and 0.03 eV at most), and 21 vacancies' formation energies by 0.03 eV on average (1.4% of their size, and 0.13 eV at most). Cells of twice the size moved 14 barriers by 0.09 eV on average (3.0% of their size, and 0.39 eV at most), and 12 vacancies' formation energies by 0.07 eV on average (2.3% of their size, and 0.29 eV at most). VASP in our DFT code's place moved 7 barriers by 0.01 eV on average (0.3% of their size, and 0.02 eV at most), and 4 vacancies' formation energies by 0.01 eV on average (0.3% of their size, and 0.02 eV at most). The search can miss a lower path or form. Of 53 routes that a test searched again, twice as hard and with other potentials, 4 ended with a saddle or a resting form over 0.1 eV lower, and 2 with one that much higher, by up to 23% of the barrier. ", "host": {"name": "Mo₂C", "structure": "anti-α-PbO₂ type", "space_group": "Pbcn (60)", "r²SCAN lattice constants, Å": [4.725, 6.052, 5.209], "r²SCAN bulk modulus, GPa": 308, "supercell": "144 sites, at least 12.05 Å from their images", "formation energy, eV per atom": {"r²SCAN": -0.17, "PBEsol": -0.2, "RPBE": -0.18, "optB86b-vdW": -0.19}, "r²SCAN mean Bader charges, e": {"Mo": 0.8, "C": -1.61}, "r²SCAN chemical potentials, in eV from the pure elements'": {"Mo-rich": {"Mo": 0.0, "C": -0.51}, "C-rich": {"Mo": -0.25, "C": 0.0}}}, "values": {"migration barrier, eV": {"r²SCAN": 1.5, "PBEsol": 1.42, "RPBE": 1.43, "optB86b-vdW": 1.41}, "solution energy, eV": {"r²SCAN": 5.01, "PBEsol": 5.12, "RPBE": 5.03, "optB86b-vdW": 4.91}, "highest saddle over the guest's own element, eV": {"r²SCAN": 6.51, "PBEsol": 6.54, "RPBE": 6.45, "optB86b-vdW": 6.32}, "directions": "That barrier is for travel along [2 0 -1] or any equivalent.", "migration barrier in all three dimensions, eV": {"r²SCAN": 1.58, "PBEsol": 1.54, "RPBE": 1.48, "optB86b-vdW": 1.51}, "with the guest never resting on a host atom's site": {"lowest such form over the lowest of all, eV": {"r²SCAN": 0.67, "PBEsol": 0.6, "RPBE": 0.62, "optB86b-vdW": 0.6}, "migration barrier from that form, eV": {"r²SCAN": 0.91, "PBEsol": 0.95, "RPBE": 0.86, "optB86b-vdW": 0.91}}, "agreement": "r²SCAN, PBEsol, RPBE and optB86b-vdW put the migration barrier from 1.41 to 1.50 eV, a spread of 6% of r²SCAN's value."}, "rates": {"about": "Each is log₁₀ of a rate in s⁻¹, as ν exp(−E/kT) with that functional's energy. ν is 3.1 THz, the frequency in a sine-shaped well of the limiting hop's r²SCAN height, length and mass. That leaves out the entropy and the number of equivalent hops, which can add two or more decades, and an error of 0.1 eV is 0.75 decades at 400 °C.", "one interstitial's passages over the highest saddle": {"100 °C": {"r²SCAN": -7.8, "PBEsol": -6.7, "RPBE": -6.8, "optB86b-vdW": -6.6}, "400 °C": {"r²SCAN": 1.2, "PBEsol": 1.8, "RPBE": 1.8, "optB86b-vdW": 1.9}, "800 °C": {"r²SCAN": 5.4, "PBEsol": 5.8, "RPBE": 5.8, "optB86b-vdW": 5.9}}}, "the lowest form, in r²SCAN": {"form": "The guest is on a site of Mo, 0.06 Å from its centre. Empty or shared site: Mo (3.0 Å from the guest). An atom of Mo (3.2 Å from the guest) lies off the sites, 2.23 Å from an atom of C. An atom of Mo (3.2 Å from the guest) lies off the sites, 2.25 Å from an atom of C.", "guest's nearest atoms' distances, Å": {"C": [2.12, 2.14, 2.15]}, "guest's Bader charge, e": 1.35, "guest's Bader volume, Å³": 13.0, "guest's moment, μB": 0.0, "relaxation volume, Å³": 18.6, "atoms around the guest (x y z from it, Å)": "C -1.08 -1.58 -0.91; C 1.28 1.48 -0.87; C 1.26 -0.02 1.75; Mo -2.33 1.51 0.91; Mo -2.34 -1.56 0.93; Mo -2.65 -0.13 -1.32; Mo 2.46 1.46 0.86; Mo 2.43 -1.56 0.84; Mo 0.05 1.47 2.64; Mo 0.10 3.02 0.01; Mo 2.49 -0.01 -1.77; Mo 0.09 -1.57 2.64; Mo 0.19 1.66 -2.65; Mo 0.10 -3.14 0.08; Mo 0.60 -2.07 -2.30; Mo -1.04 -0.55 -3.01"}, "the highest saddle, in r²SCAN": {"on a hop in which": "the guest moves 1.26 Å, an atom of Mo moves 1.18 Å and an atom of Mo moves 1.18 Å", "guest's nearest atoms' distances, Å": {"Mo": [2.33, 2.33, 2.73, 2.73, 2.79, 2.79], "C": [2.65, 2.65, 2.74, 2.75, 2.75, 2.75]}, "guest's Bader charge, e": 0.85, "guest's Bader volume, Å³": 13.2, "guest's moment, μB": 0.0, "relaxation volume, Å³": 18.3, "atoms around the guest (x y z from it, Å)": "Mo 1.76 1.35 0.72; Mo -1.76 -1.35 -0.72; C -0.05 2.30 1.33; C 0.05 -2.30 -1.33; Mo 1.19 -0.80 -2.32; Mo -1.19 0.80 2.32; C 2.33 -0.72 1.27; C -2.33 0.72 -1.27; C -2.32 -0.72 1.30; C 2.32 0.72 -1.30; Mo -1.31 2.43 -0.38; Mo 1.31 -2.43 0.38; Mo 1.18 -0.71 2.98; Mo -1.18 0.71 -2.98; Mo 1.22 2.27 -2.17; Mo -1.22 -2.27 2.17"}, "path": {"about": "Energies here are r²SCAN's with the quicker settings, over form A, which is the lowest with the final ones. These hops can be repeated without end, and each round advances the guest by 5.39 Å along [2 0 -1] on average.", "forms": {"A": {"energy, eV": 0.0, "form": "The guest is on a site of Mo, 0.06 Å from its centre. Empty or shared site: Mo (3.0 Å from the guest). An atom of Mo (3.2 Å from the guest) lies off the sites, 2.23 Å from an atom of C. An atom of Mo (3.2 Å from the guest) lies off the sites, 2.25 Å from an atom of C."}, "B": {"energy, eV": 0.17, "form": "The guest is on a site of Mo, 0.12 Å from its centre. Empty or shared site: Mo (3.1 Å from the guest). An atom of Mo (2.7 Å from the guest) lies off the sites, 2.25 Å from an atom of C. An atom of Mo (4.2 Å from the guest) lies off the sites, 2.23 Å from an atom of C."}, "C": {"energy, eV": 0.1, "form": "The guest is on a site of Mo, 0.01 Å from its centre. Empty or shared site: Mo (4.2 Å from the guest). An atom of Mo (2.8 Å from the guest) lies off the sites, 2.22 Å from an atom of C. An atom of Mo (5.0 Å from the guest) lies off the sites, 2.24 Å from an atom of C."}, "D": {"energy, eV": 0.3, "form": "The guest is on a site of Mo, 0.2 Å from its centre. Empty or shared site: Mo (3.2 Å from the guest). An atom of Mo (2.6 Å from the guest) lies off the sites, 2.25 Å from an atom of C. An atom of Mo (3.8 Å from the guest) lies off the sites, 2.23 Å from an atom of C."}, "E": {"energy, eV": 0.82, "form": "The guest lies off the sites, 1.62 Å from the nearest. Empty or shared site: Mo (1.6 Å from the guest). An atom of Mo (2.4 Å from the guest) lies off the sites, 2.23 Å from an atom of C."}, "F": {"energy, eV": 0.31, "form": "The guest is on a site of Mo, 0.16 Å from its centre. Empty or shared site: Mo (3.2 Å from the guest). An atom of Mo (2.7 Å from the guest) lies off the sites, 2.31 Å from an atom of Mo. An atom of Mo (3.5 Å from the guest) lies off the sites, 2.05 Å from an atom of C."}, "G": {"energy, eV": 0.65, "form": "The guest lies off the sites, 0.84 Å from the nearest. Empty or shared site: Mo (0.8 Å from the guest). An atom of Mo (2.4 Å from the guest) lies off the sites, 2.24 Å from an atom of C."}}, "hops": [{"from": "A", "to": "B", "in which": "an atom of Mo moves 1.76 Å and an atom of Mo moves 1.33 Å", "top, eV": 0.77}, {"from": "B", "to": "C", "in which": "an atom of Mo moves 1.68 Å and an atom of Mo moves 1.25 Å", "top, eV": 0.93}, {"from": "C", "to": "D", "in which": "an atom of Mo moves 0.8 Å", "top, eV": 0.47}, {"from": "D", "to": "E", "in which": "an atom of Mo moves 1.89 Å and the guest moves 1.43 Å", "top, eV": 1.33}, {"from": "E", "to": "E", "in which": "the guest moves 0.8 Å", "top, eV": 1.0}, {"from": "E", "to": "D", "in which": "an atom of Mo moves 1.89 Å and the guest moves 1.43 Å", "top, eV": 1.33}, {"from": "D", "to": "C", "in which": "an atom of Mo moves 0.8 Å", "top, eV": 0.47}, {"from": "C", "to": "B", "in which": "an atom of Mo moves 1.68 Å and an atom of Mo moves 1.25 Å", "top, eV": 0.93}, {"from": "B", "to": "A", "in which": "an atom of Mo moves 1.76 Å and an atom of Mo moves 1.33 Å", "top, eV": 0.77}, {"from": "A", "to": "F", "in which": "an atom of Mo moves 1.14 Å and an atom of Mo moves 0.94 Å", "top, eV": 0.71}, {"from": "F", "to": "G", "in which": "an atom of Mo moves 1.26 Å", "top, eV": 0.84}, {"from": "G", "to": "G", "in which": "the guest moves 1.26 Å, an atom of Mo moves 1.18 Å and an atom of Mo moves 1.18 Å", "top, eV": 1.47}, {"from": "G", "to": "F", "in which": "an atom of Mo moves 1.26 Å", "top, eV": 0.84}, {"from": "F", "to": "A", "in which": "an atom of Mo moves 1.14 Å and an atom of Mo moves 0.94 Å", "top, eV": 0.71}]}, "run_times": ["r²SCAN relaxation of the perfect supercell, in our DFT code (144 atoms): 133 s on 16 vCPUs (AMD EPYC).", "r²SCAN single points at the full cutoff, on the fine mesh with a search for lower electronic states, and on the coarse mesh, in our DFT code (144 atoms): 696 s on 32 vCPUs (AMD EPYC).", "single points in PBEsol, RPBE, optB86b-vdW, in our DFT code (144 atoms): 395 s on 8 vCPUs (AMD EPYC).", "relaxations of a reference crystal or molecule in each functional, in our DFT code, 8 runs (1 to 12 atoms): 4 to 66 s each on 8 vCPUs (AMD EPYC, Intel Xeon).", "a search for forms and paths with the learned potential PET-OMat-S 1.0, which only proposes structures, 2 runs (145 atoms): 1,699 to 1,719 s each on 8 vCPUs (AMD EPYC).", "a stretch of the search for the lowest path, which is many r²SCAN relaxations and elastic bands, in our DFT code (145 atoms): 519 s on one H100.", "r²SCAN single points at the full cutoff, on the fine mesh with a search for lower electronic states, and on the coarse mesh, in our DFT code, 6 runs (145 atoms): 41 to 47 s each on one H100.", "single points in PBEsol, RPBE, optB86b-vdW, in our DFT code (145 atoms): 46 s on one H100."]}